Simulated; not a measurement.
{"formula": "Ti2Ir5Pt", "space_group": "Pbam", "property": "plasma frequency and Fermi velocity", "method": {"name": "r²SCAN", "program": "The DFT code and BoltzTraP2 26.3.1", "known_error": "In our tests on 28 metals, its plasma frequencies missed the measured ones by 13% in the median and were mostly too high, most of all in the magnets Fe and FeSn, at 1.7 and 2.6 times the measured."}, "notes": ["BoltzTraP2 interpolated the bands from 2699 irreducible k-points. The sums over the Fermi surface are at 300 K, without spin–orbit coupling. The plasma frequency is Drude's, unscreened. All electrons are taken to have one mean free path λ, which isn't calculated. Correlations that make electrons heavier are left out."], "values": {"plasma_frequency_eV": 4.56, "rms_fermi_velocity_1e5_m_per_s": 4.81, "resistivity_times_mean_free_path_1e-16_ohm_m2": 12.2, "lowest_plasma_frequency_eV": 4.04, "highest_plasma_frequency_eV": 5.06, "resistivity_times_mean_free_path_along_best_axis_1e-16_ohm_m2": 9.94, "resistivity_times_mean_free_path_along_worst_axis_1e-16_ohm_m2": 15.2}, "structure": {"cell": {"a": 5.451, "b": 10.911, "c": 3.867}, "sites": [["Ti", "4g", 0.2437, 0.1277, 0], ["Ir", "2b", 0, 0, 0.5], ["Ir", "4g", 0.2504, 0.3737, 0], ["Ir", "4h", 0.0008, 0.7518, 0.5], ["Pt", "2d", 0, 0.5, 0.5]], "relaxed_in": "r²SCAN", "starting_structure": "a guess, made by putting other elements into another crystal's structure, and relaxing or resizing it with learned potentials"}, "ground_state": {"method": "r²SCAN", "program": "dft", "energy_above_hull_meV_per_atom": 0, "magnetic_order": "none"}, "notes_on_the_results": {"notes": ["The plasma frequency is 5.06 eV along c, 4.52 along a and 4.04 along b, with a root mean square of 4.56. On their own k-mesh, these sums have 0.49 states per eV and atom at the Fermi level.", "The resistivity times λ is 9.94 × 10⁻¹⁶ Ω m² along c, 12.5 along a and 15.2 along b, with a harmonic mean of 12.2."]}, "run_times": {"this_property": ["r²SCAN single point with band energies, 13 runs (16 atoms, 210 k-points): from 13 s (bands at 64 k-points) to 43 s (bands at 540 k-points) on 16 vCPUs (AMD EPYC), summing to 6.1 min.", "BoltzTraP2, band interpolation and Boltzmann transport, 5 runs (16 atoms): from 4 s (14 bands, 64 irreducible k-points) to 46 s (16 bands, 2,699 irreducible k-points) on 4 vCPUs (Intel Xeon), summing to 74 s.", "Together these used 1.7 vCPU-hours."]}}